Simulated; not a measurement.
{"formula": "KCmO2", "space_group": "R-3m", "property": "Bader charges", "method": {"name": "r²SCAN, with Bader's analysis of the density", "program": "our DFT code", "known_error": "In our tests on over 100 crystals, our DFT code's and VASP's mean charges of an element differed by 0.01 e in the median, and by about 0.3 e at most, in perchlorates, where our DFT code's match a calculation with all the electrons."}, "notes": ["A Bader charge is not an oxidation state: in a salt it's usually smaller, and in an alloy it also counts how the atoms share the space.", "Our own script averages the atoms' charges, and gives any maximum of the density on a bond between two like atoms of a non-metal or metalloid to those atoms.", "The values leave out spin–orbit coupling.", "The remaining notes are on the crystal's structure and ground state.", "Nearly all the compounds of Cm from which the hull is built are copies of like elements' compounds, so a missing competing phase is likelier than usual.", "A non-collinear magnetic order, of which none was calculated, may be lower.", "The gap in r²SCAN is typically 20 to 30% too narrow, by our tests.", "With spin–orbit coupling a gap in r²SCAN is usually too narrow, so it needn't be nearer the real one than the gap without.", "r²SCAN can choose the wrong magnetic order, or give one to a crystal that really has none."], "structure": {"cell": {"a": 3.579, "c": 18.706}, "sites": [["K", "3a", 0, 0, 0], ["Cm", "3b", 0, 0, 0.5], ["O", "6c", 0, 0, 0.2308]], "relaxed_in": "r²SCAN", "starting_structure": "a guess, made by putting other elements into another crystal's structure, with its cell estimated from like compounds, by learned potentials and a fit to DFT's volumes"}, "values": {"mean_charges_e": {"K": 0.81, "Cm": 2.01, "O": -1.41}, "mean_basin_volumes_Å3": {"K": 19.2, "Cm": 17.9, "O": 16.0}}, "ground_state": {"method": "r²SCAN", "program": "our DFT code", "energy_above_hull_meV_per_atom": 0, "magnetic_order": "antiferromagnetic"}, "run_times": {"this_property": ["Our DFT code, r²SCAN single point with Bader charges (16 atoms, 200 k-points, spin-polarised): 20 s on 16 vCPUs (Intel Xeon)."]}}